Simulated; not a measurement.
{"property": "segregation of a dopant, solute or vacancy to a planar fault", "host": "GaAs", "host_structure": "zinc-blende", "fault": "extrinsic stacking fault on (1 1 1)", "guest": "Sb on a site of As, neutral", "series": ["Guests on sites of As at the extrinsic stacking fault on (1 1 1) in zinc-blende GaAs"], "definition": "A segregation energy is that of the cell with the guest at a site, less that with it at the reference, 11.1 Å from the fault's middle. A negative one means that the fault binds the guest. The record is for this charge alone, which needn't be the stable one.", "method": "r²SCAN in VASP 6.6.1, with plane waves and PAW, in a fixed periodic cell of 168 sites, in which the faults lie 23 Å apart and the guest 13.9 Å from its images. The learned potential PET-MAD, which knows no charge, relaxed 24 starts, with the guest or its neighbours pushed off each site. r²SCAN relaxed every atom, from each ideal site, shaken and without symmetry. It took the PAW files As, Ga and Sb_GW, and our own optimiser moved the atoms. Any Bader charges are critic2's, on VASP's grid, and any moments are within the PAW spheres. The plane waves had a cutoff of 350 eV, with Gaussian smearing of 0.01 eV, and energies are taken to zero width. The k-mesh was 2×2×1, shifted off Γ. Each final structure was run with and without spin, unless it had closed shells and a gap of over 0.4 eV, and the lower state kept. HSE06 and PBEsol repeated the main sites as single points on r²SCAN's structures, at 350 and 350 eV. The structures were scaled by 1.002 for PBEsol, which brings the pure host to that functional's own volume. HSE06 began from r²SCAN's spin, at the one k-point (¼, ¼, ¼) and with a coarser grid for the orbitals, and its energies add r²SCAN's change from those to its own mesh and grid. There is no spin–orbit coupling, and no vibration or temperature. Neighbours are listed out to 3.00 Å, or to 1.22 times the nearest one's distance if that is more. The clean fault's and the perfect crystal's values are from smaller cells, with their own meshes and cutoffs.", "known_errors": "No segregation energy has been checked against a measurement. Wider or longer cells moved ten guests' energies by 0.003 eV (3%) on average, and at most by 0.019. A search with about three times the starts, and harder shakes, changed one of 32 cases drawn at random by over 0.01 eV: an interstitial H, by 0.08. None of those guests had a lone pair. Any checks and tests that are quoted were made in another program, our DFT code, on like cells. On 33 cases in semiconductors, the two programs' segregation energies differed on average by 0.005 eV (2%) in r²SCAN and 0.004 (2%) in HSE06, and at most by 0.04 of 1.5 eV.", "segregation_energy_on_the_site_nearest_the_fault's_middle_eV": {"r2SCAN": -0.008, "HSE06": -0.008, "PBEsol": -0.009}, "agreement": "Every method is within 0.01 of zero.", "lowest_site_near_the_fault": {"height_ang": -2.05, "segregation_energy_eV": {"r2SCAN": -0.019, "HSE06": -0.015, "PBEsol": -0.015}}, "sites": [{"height_ang": 1.23, "segregation_energy_eV": {"r2SCAN": -0.008, "HSE06": -0.008, "PBEsol": -0.009}, "r2SCAN": {"without_the_guest": {"stacking": "cubic", "neighbours_ang": "4 Ga at 2.457"}, "neighbours_ang": "4 Ga at 2.589", "move_off_the_site_ang": 0.0, "bader_charge_e": -0.4, "gap_on_a_mesh_that_misses_the_band_edges_eV": 1.7}}, {"height_ang": -2.05, "segregation_energy_eV": {"r2SCAN": -0.019, "HSE06": -0.015, "PBEsol": -0.015}, "r2SCAN": {"without_the_guest": {"stacking": "hexagonal", "neighbours_ang": "3 Ga at 2.457, 1 Ga at 2.469"}, "neighbours_ang": "3 Ga at 2.589, 1 Ga at 2.602", "move_off_the_site_ang": 0.0, "bader_charge_e": -0.4, "gap_on_a_mesh_that_misses_the_band_edges_eV": 1.71}}, {"height_ang": 4.52, "segregation_energy_eV": {"r2SCAN": -0.018}, "r2SCAN": {"without_the_guest": {"stacking": "hexagonal", "neighbours_ang": "3 Ga at 2.457, 1 Ga at 2.470"}, "neighbours_ang": "3 Ga at 2.589, 1 Ga at 2.602", "move_off_the_site_ang": 0.0, "bader_charge_e": -0.4, "gap_on_a_mesh_that_misses_the_band_edges_eV": 1.72}}, {"height_ang": -5.34, "segregation_energy_eV": {"r2SCAN": -0.008}, "r2SCAN": {"without_the_guest": {"stacking": "cubic", "neighbours_ang": "4 Ga at 2.458"}, "neighbours_ang": "4 Ga at 2.590", "move_off_the_site_ang": 0.01, "bader_charge_e": -0.4, "gap_on_a_mesh_that_misses_the_band_edges_eV": 1.71}}, {"height_ang": -8.62, "segregation_energy_eV": {"r2SCAN": 0.0}, "r2SCAN": {"without_the_guest": {"stacking": "cubic", "neighbours_ang": "4 Ga at 2.456"}, "neighbours_ang": "4 Ga at 2.588", "move_off_the_site_ang": 0.0, "bader_charge_e": -0.4, "gap_on_a_mesh_that_misses_the_band_edges_eV": 1.73}}, {"height_ang": 11.07, "role": "the reference", "stands_at_eV": 0.0, "r2SCAN": {"without_the_guest": {"stacking": "cubic", "neighbours_ang": "4 Ga at 2.456"}, "neighbours_ang": "4 Ga at 2.588", "move_off_the_site_ang": 0.0, "bader_charge_e": -0.4, "gap_on_a_mesh_that_misses_the_band_edges_eV": 1.73}}], "change_in_the_fault's_energy_for_each_percent_of_those_sites_mJ_per_m2": {"about": "It's an estimate for dilute guests spread at random, with no segregation. One part sums the energies on the 4 atomic planes of As nearest the fault, and is uncertain by about 0.2, from the reference alone. The other is from the fault's own stress, as each per cent changes the lattice by +0.082%, taken as alike along all axes.", "r2SCAN": -0.1, "its_parts": {"from_the_sites": -0.6, "from_the_lattice": 0.5}}, "relaxation_volume_at_the_reference_from_the_cell's_pressure_r2SCAN_ang3": 11.2, "clean_fault_r2SCAN": {"energy_mJ_per_m2": 49.5, "expansion_along_the_normal_ang": 0.04, "volume_for_each_site_ang3": 22.85}, "perfect_crystal_r2SCAN": {"space_group": "F-43m (216)", "unstrained_cell_to_which_the_indices_refer": {"a_ang": 5.672, "b_ang": 5.672, "c_ang": 5.672, "alpha": 90.0, "beta": 90.0, "gamma": 90.0}, "bulk_modulus_at_fixed_shape_and_sites_GPa": 74, "unstrained_gap_on_its_own_denser_mesh_eV": 0.98}, "structures_r2SCAN": {"about": "The atoms are those nearest the guest, in Å from it, with z along the fault's normal.", "cell_ang": [[12.032, -6.947, 0.0], [0.0, 13.893, 0.0], [0.0, 0.0, 22.962]], "at_a_height_of_1.23_ang": ["Sb 0.000 0.000 0.000", "Ga 0.000 -0.001 -2.586", "Ga 2.112 1.219 0.872", "Ga -2.112 1.219 0.872", "Ga 0.000 -2.439 0.872", "As -2.022 -3.506 0.005", "As -4.047 0.002 0.005", "As -2.025 3.504 0.005", "As -2.025 -1.169 -3.305", "As 0.000 2.338 -3.304", "As 2.026 3.504 0.006", "As 2.025 -1.169 -3.305", "As 4.048 0.002 0.006", "As 2.022 -3.506 0.006", "As -2.024 1.169 3.329", "As 0.001 -2.339 3.329", "As 2.026 1.169 3.329", "Ga 0.001 0.000 4.103"], "at_the_reference": ["Sb 0.000 0.000 0.000", "Ga -2.112 -1.220 0.865", "Ga 0.000 2.439 0.866", "Ga 2.112 -1.219 0.866", "Ga 0.001 -0.001 -2.590", "As 2.021 3.507 0.001", "As 2.026 -3.503 0.001", "As -4.047 -0.003 0.001", "As -2.021 3.506 0.001", "As 4.048 -0.003 0.001", "As -2.027 -3.504 0.001", "As 2.025 1.168 -3.308", "As -2.024 1.168 -3.309", "As 0.000 -2.338 -3.309", "As -2.026 -1.170 3.309", "As 0.000 2.339 3.310", "As 2.027 -1.170 3.310"]}, "run_times": ["r²SCAN relaxation of the perfect crystal, in VASP (2 atoms): 119 s on 16 vCPUs (AMD EPYC).", "r²SCAN relaxation of a fault, with single points of it and of the perfect crystal, in VASP (14 atoms): 444 s on 32 vCPUs (AMD EPYC).", "a search of a guest's sites and forms on the learned potential PET-MAD (168 atoms): 74 s on 16 vCPUs (AMD EPYC).", "r²SCAN runs of the wide cell without a guest, in VASP, 2 runs (168 atoms): 420 to 2,397 s each on 32 vCPUs (AMD EPYC).", "r²SCAN relaxation and single point of a guest at one site, in VASP, 6 runs (168 atoms): 1,154 to 1,396 s each on 32 vCPUs (AMD EPYC).", "HSE06 single points on r²SCAN's structures, in VASP, 3 runs (168 atoms): 1,691 to 2,132 s each on 32 vCPUs (AMD EPYC).", "PBEsol search for the perfect crystal's volume, in VASP (2 atoms): 22 s on 16 vCPUs (Intel Xeon).", "PBEsol single points on r²SCAN's structures, in VASP, 3 runs (168 atoms): 168 to 204 s each on 32 vCPUs (AMD EPYC)."]}